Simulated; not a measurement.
{"series": "Adsorption of water and the alcohols, ROH, on bare monoclinic ZrO₂(-111)", "what_changes": "the group R", "about": "These values are gathered from the members' own records, and the series may have further members that aren't given here. A pair of members is compared in the methods that have both. The methods disagree on it if two put it in opposite orders, each by more than any stated margin, and it's otherwise too close to tell if one is within that margin. Signs are counted likewise. A percentage is null where the mean size is within the margin. Agreement between methods doesn't show that they're right.", "quantities": [{"quantity": "adsorption energy, in eV", "methods_and_checks": ["Plane-wave PAW DFT, with one adsorbate in a periodic slab's cell. A learned potential proposed the poses, r²SCAN+rVV10 relaxed the best, and the other functionals took its lowest structure, which they relaxed again on metals and left as it was elsewhere, so another form may be lower in them. Each value is for the lowest structure found in which the adsorbate stays whole, counted from the clean slab and the free adsorbate, and is negative for binding. A member that reacted in every start, or in effect in its lowest structure, is missing. Reactions weren't searched for and no barrier was calculated, so a member with no remark on a lower product may be only metastable too. Members can also differ in their cell, as each one's coverage shows, and unlike surfaces in their slab's thickness and in how fully they're ended."], "members": [{"member": "H2O", "note": "0.8 per nm²; O bonded to the surface's Zr at 2.26 Å, hydrogen-bonded; the search also met a lower product of a reaction, at -1.52 eV in r²SCAN+rVV10", "r²SCAN+rVV10": -1.34, "rev-vdW-DF2": -1.18, "RPBE-D3": -1.02, "HSE06-D3": -1.27, "ωB97M-V": -1.31}, {"member": "MeOH", "note": "0.8 per nm²; O bonded to the surface's Zr at 2.26 Å, hydrogen-bonded", "r²SCAN+rVV10": -1.44, "rev-vdW-DF2": -1.28, "RPBE-D3": -1.11, "HSE06-D3": -1.4, "ωB97M-V": -1.43}, {"member": "EtOH", "note": "0.8 per nm²; O bonded to the surface's Zr at 2.25 Å, hydrogen-bonded", "r²SCAN+rVV10": -1.5, "rev-vdW-DF2": -1.34, "RPBE-D3": -1.19, "HSE06-D3": -1.5, "ωB97M-V": -1.51}, {"member": "iPrOH", "note": "0.8 per nm²; O bonded to the surface's Zr at 2.25 Å, hydrogen-bonded", "r²SCAN+rVV10": -1.56, "rev-vdW-DF2": -1.39, "RPBE-D3": -1.25, "HSE06-D3": -1.57, "ωB97M-V": -1.58}, {"member": "tBuOH", "note": "0.8 per nm²; O bonded to the surface's Zr at 2.24 Å, hydrogen-bonded; the search also met a lower product of a reaction, at -1.61 eV in r²SCAN+rVV10", "r²SCAN+rVV10": -1.59, "rev-vdW-DF2": -1.4, "RPBE-D3": -1.28, "HSE06-D3": -1.64, "ωB97M-V": -1.64}, {"member": "phenol", "note": "0.8 per nm²; O bonded to the surface's Zr at 2.48 Å, hydrogen-bonded; the search also met a lower product of a reaction, at -2.22 eV in r²SCAN+rVV10", "r²SCAN+rVV10": -1.64, "rev-vdW-DF2": -1.39, "RPBE-D3": -1.33, "HSE06-D3": -1.72, "ωB97M-V": -1.73}], "agreement": {"margin": 0.05, "all methods": {"on_each_member's_sign": {"agree": 6, "disagree": 0}, "on_each_pair's_order": {"agree": 10, "disagree": 0, "too_close_to_tell": 5}}, "rev-vdW-DF2 against r²SCAN+rVV10": {"on_each_member's_sign": {"agree": 6, "disagree": 0}, "on_each_pair's_order": {"agree": 10, "disagree": 0, "too_close_to_tell": 5}, "mean_difference": 0.182, "mean_absolute_difference_as_percent_of_the_mean_size": 12.0, "mean_absolute_difference_in_changes_between_members_as_percent_of_their_mean_size": 27.4}, "RPBE-D3 against r²SCAN+rVV10": {"on_each_member's_sign": {"agree": 6, "disagree": 0}, "on_each_pair's_order": {"agree": 13, "disagree": 0, "too_close_to_tell": 2}, "mean_difference": 0.315, "mean_absolute_difference_as_percent_of_the_mean_size": 20.8, "mean_absolute_difference_in_changes_between_members_as_percent_of_their_mean_size": 6.5}, "HSE06-D3 against r²SCAN+rVV10": {"on_each_member's_sign": {"agree": 6, "disagree": 0}, "on_each_pair's_order": {"agree": 13, "disagree": 0, "too_close_to_tell": 2}, "mean_difference": -0.005, "mean_absolute_difference_as_percent_of_the_mean_size": 2.8, "mean_absolute_difference_in_changes_between_members_as_percent_of_their_mean_size": 51.2}, "ωB97M-V against r²SCAN+rVV10": {"on_each_member's_sign": {"agree": 6, "disagree": 0}, "on_each_pair's_order": {"agree": 13, "disagree": 0, "too_close_to_tell": 2}, "mean_difference": -0.0217, "mean_absolute_difference_as_percent_of_the_mean_size": 2.3, "mean_absolute_difference_in_changes_between_members_as_percent_of_their_mean_size": 39.3}}}]}